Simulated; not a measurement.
{"formula": "RaCdOSe", "space_group": "P6_3mc", "property": "band gap", "method": {"name": "HSE06, without phonons or spin–orbit coupling, but for the values that name the coupling", "program": "dft", "known_error": "In our tests on 150 semiconductors to which it gave 1 to 4 eV, HSE06 missed the measured gap by 0.3 eV on average, and was up to about 1 eV too narrow in ionic ones."}, "notes": ["The change that spin–orbit coupling makes to the gap is from HSE06 made self-consistent with it.", "In our tests on 16 gaps under 4 eV, HSE06 with the coupling was 0.2 eV narrower than measured on average, and it can be 1 eV narrower in an ionic crystal.", "The remaining notes are on the crystal's structure and ground state.", "Nearly all the compounds of Ra from which the hull is built are copies of like elements' compounds, so a missing competing phase is likelier than usual."], "structure": {"cell": {"a": 4.368, "c": 12.751}, "sites": [["Ra", "2b", "1/3", "2/3", 0], ["Cd", "2a", 0, 0, 0.2251], ["O", "2a", 0, 0, 0.0593], ["Se", "2b", "1/3", "2/3", 0.2997]], "relaxed_in": "r²SCAN+rVV10", "starting_structure": "a guess, made by putting other elements into another crystal's structure, with its cell estimated from like compounds, by learned potentials and a fit to DFT's volumes"}, "values": {"band_gap_eV": 2.44, "gap_type": "direct", "valence_top_at": "Γ", "conduction_bottom_at": "Γ", "least_direct_gap_eV": 2.44, "band_gap_with_spin_orbit_eV": 2.3, "least_direct_gap_with_spin_orbit_eV": 2.3}, "ground_state": {"method": "r²SCAN+rVV10", "program": "dft", "energy_above_hull_meV_per_atom": 0, "band_gap_eV": 1.84, "band_gap_with_spin_orbit_eV": 1.62, "magnetic_order": "none"}, "run_times": {"this_property": ["HSE06 single point with band energies, 2 runs (8 atoms): 22 s (32 k-points, bands at 1 k-point) and 54 s (54 k-points, bands at 3 k-points) on 16 vCPUs (Intel Xeon).", "HSE06+SOC single point with band energies (8 atoms, 32 k-points, bands at 1 k-point): 7.1 min on 32 vCPUs (Intel Xeon).", "Together these used 4.1 vCPU-hours."]}}